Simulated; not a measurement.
{"subject": "Segregation of Ag to the Σ13 (320)[001] symmetric tilt boundary of Cu (fcc)", "series": ["Guests at the Σ13 (320)[001] symmetric tilt boundary of Cu (fcc), in which the guest changes", "Ag at the grain boundaries of Cu (fcc), in which the boundary changes", "Ag at the Σ13 (320)[001] symmetric tilt boundary of fcc metals, in which the host changes"], "method": "Plane-wave PAW r²SCAN, at a cutoff of 450 eV, with no spin–orbit coupling, zero-point energy or entropy. The periodic cell has 150 sites and one guest for every 0.69 nm² of the boundary, 8.4 Å from its images. Its size is fixed, and its second boundary, whose atoms are held, is 12.6 Å away. The learned potential PET-MAD proposed forms at the boundary from 23 starts. r²SCAN relaxed 7 of those forms, mostly the likeliest to be lowest. The perfect crystal, in a cell of 108 sites, was searched likewise. The starts had the guest both on sites and in holes, and an atom that it replaces goes to the perfect crystal. A guest beside a vacancy wasn't tried, and a large one may lie lower there. Relaxations ran to 0.015 eV/Å, looser than the program's default, on 6 k-points with a Gaussian smearing of 0.25 eV. Each energy is a single point on 35 k-points, at a smearing of 0.15 eV, with a search for lower electronic states, extrapolated to no smearing. In those the program solves a few k-points and interpolates to the rest, which isn't its default, and the search's trials take a coarser mesh. The other cells' meshes are about as dense. The other methods are such single points on r²SCAN's lowest structures, scaled to their own volume of Cu: PBEsol (360 eV, lengths × 0.9964) and RPBE (360 eV, lengths × 1.0269). Neighbours are an element's atoms up to 1.25 times as far as its nearest. A segregation energy is a form's energy less that of the guest's lowest form in the perfect crystal, so a negative one means that the boundary binds it. Whether the guest would dissolve or precipitate isn't tested.", "known_errors": "In our tests on 14 cases in metals, twice the area moved the lowest segregation energy by 0.04 eV on average (6% of the mean size, and at most 0.20 eV), and the change in the work of separation by 0.05 eV on average (5% of the mean size, and at most 0.39 eV). Harder searches on other potentials found a form over 0.05 eV lower, in the bulk or at the boundary, in none of 40 random cases, and on the faces in 1 of 40.", "lab_check": "This sort missed its lab check, of segregation energies in metals. Differences between guests' enthalpies in one metal were off by 0.43 eV, or 139% of their measured size. The median of three of our higher-energy boundaries stood for a polycrystal. Ours is the lowest site's energy at 0 K, while a measurement is made hot, and averages over many sites.", "clean_boundary": {"method": "r²SCAN", "crystal": "fcc", "sigma": 13, "disorientation_deg": 22.62, "energy_J_m2": 0.842, "excess_volume_A": 0.23, "work_of_separation_J_m2": 3.01, "roomiest_hole_radius_A": 1.97, "roomiest_hole_radius_in_the_bulk_A": 1.79, "repeat_in_coincidence_cells": 1, "found_by": "A search of 3,648 trials on interatomic potentials, ranked by the learned PET-MAD, varied the grains' slide, the boundary's number of atoms and its repeat, at the crystal's composition. r²SCAN relaxed the lowest candidates, and this is the lowest of those that ended soundly, or the simplest that ties with it. Another form lies within 3% of its energy."}, "in_the_perfect_crystal": [{"form": "in place of Cu", "r²SCAN": {"site_without_the_guest": {"neighbours": "12 Cu at a mean 2.53 Å", "Voronoi_volume_A3": 11.4}, "guest_to_neighbours_A": {"Cu": [2.59, 2.59, 2.59, 2.59, 2.59, 2.59, 2.59, 2.59, 2.59, 2.59, 2.59, 2.59]}, "guest_Voronoi_volume_A3": 12.3, "largest_move_of_the_host_A": 0.06, "guest_Bader_charge_e": -0.17}}], "at_the_boundary": [{"form": "in place of Cu, on the plane (the roomiest site)", "such_places_per_nm2": 4.34, "r²SCAN": {"site_without_the_guest": {"neighbours": "13 Cu at a mean 2.68 Å", "Voronoi_volume_A3": 13.4}, "guest_to_neighbours_A": {"Cu": [2.7, 2.7, 2.71, 2.71, 2.71, 2.71, 2.71, 2.71, 2.71, 2.71, 2.76, 2.83, 2.83]}, "guest_Voronoi_volume_A3": 14.3, "largest_move_of_the_host_A": 0.1, "guest_Bader_charge_e": -0.09, "segregation_energy_eV": -0.68}}, {"form": "in place of Cu, 1.7 Å from the plane", "such_places_per_nm2": 8.68, "r²SCAN": {"site_without_the_guest": {"neighbours": "11 Cu at a mean 2.56 Å", "Voronoi_volume_A3": 12.5}, "guest_to_neighbours_A": {"Cu": [2.49, 2.49, 2.53, 2.63, 2.63, 2.67, 2.67, 2.72, 2.83, 2.83, 2.83]}, "guest_Voronoi_volume_A3": 13.9, "largest_move_of_the_host_A": 0.18, "guest_Bader_charge_e": -0.1, "segregation_energy_eV": -0.33}}, {"form": "on a site of Cu, whose atom it has pushed into a hole, on the plane", "such_places_per_nm2": 4.34, "r²SCAN": {"site_without_the_guest": {"neighbours": "13 Cu at a mean 2.68 Å", "Voronoi_volume_A3": 13.4}, "guest_to_neighbours_A": {"Cu": [2.49, 2.59, 2.59, 2.66, 2.66, 2.68, 2.74, 2.74, 2.79, 2.79, 2.88, 2.88]}, "guest_Voronoi_volume_A3": 14.0, "largest_move_of_the_host_but_for_the_pushed_atom_A": 0.48, "guest_Bader_charge_e": -0.09, "segregation_energy_eV": -0.21}}, {"form": "in place of Cu, 1.3 Å from the plane", "such_places_per_nm2": 8.68, "r²SCAN": {"site_without_the_guest": {"neighbours": "12 Cu at a mean 2.56 Å", "Voronoi_volume_A3": 11.8}, "guest_to_neighbours_A": {"Cu": [2.53, 2.58, 2.58, 2.59, 2.59, 2.6, 2.65, 2.69, 2.69, 2.7, 2.7, 2.7]}, "guest_Voronoi_volume_A3": 12.9, "largest_move_of_the_host_A": 0.15, "guest_Bader_charge_e": -0.17, "segregation_energy_eV": -0.19}}, {"form": "in place of Cu, 2.7 Å from the plane", "such_places_per_nm2": 8.68, "r²SCAN": {"site_without_the_guest": {"neighbours": "12 Cu at a mean 2.55 Å", "Voronoi_volume_A3": 11.8}, "guest_to_neighbours_A": {"Cu": [2.57, 2.57, 2.58, 2.59, 2.59, 2.59, 2.64, 2.64, 2.68, 2.68, 2.72, 2.76, 3.17]}, "guest_Voronoi_volume_A3": 12.8, "largest_move_of_the_host_A": 0.18, "guest_Bader_charge_e": -0.15, "segregation_energy_eV": -0.17}}, {"form": "on a site of Cu, whose atom it has pushed into a hole, 1.3 Å from the plane", "such_places_per_nm2": 8.68, "r²SCAN": {"site_without_the_guest": {"neighbours": "12 Cu at a mean 2.56 Å", "Voronoi_volume_A3": 11.8}, "guest_to_neighbours_A": {"Cu": [2.6, 2.6, 2.62, 2.62, 2.63, 2.63, 2.68, 2.73, 2.74, 2.74, 2.76, 2.79, 2.79]}, "guest_Voronoi_volume_A3": 13.3, "largest_move_of_the_host_but_for_the_pushed_atom_A": 0.57, "guest_Bader_charge_e": -0.13, "segregation_energy_eV": -0.09}}, {"form": "in place of Cu, 1.1 Å from the plane (the tightest site)", "such_places_per_nm2": 8.68, "r²SCAN": {"site_without_the_guest": {"neighbours": "10 Cu at a mean 2.46 Å", "Voronoi_volume_A3": 11.3}, "guest_to_neighbours_A": {"Cu": [2.37, 2.49, 2.49, 2.49, 2.57, 2.57, 2.63, 2.63, 2.64, 2.69]}, "guest_Voronoi_volume_A3": 12.9, "largest_move_of_the_host_A": 0.24, "guest_Bader_charge_e": -0.18, "segregation_energy_eV": 0.11}}], "lowest_form": {"segregation_energy_eV": {"r²SCAN": -0.68, "PBEsol": -0.65, "RPBE": -0.56}, "agreement": "The methods agree on the sign. In r²SCAN, PBEsol and RPBE the boundary binds the guest. They span 0.12 eV, or 18% of the largest."}, "cohesion": {"method": "The cell is parted at the weakest cut that was found for the clean boundary (others may be as weak) by 13 Å of vacuum, with a dipole correction, and relaxed. The change in the work of separation is the guest's energy on the faces less that in its lowest form at the boundary (Rice and Wang's measure), so a positive one strengthens it and a negative one embrittles it. This is ideal brittle parting, with no plasticity, and it matters only as far as the guest gathers there. r²SCAN relaxed 3 of the potential's forms on the faces.", "lab_check": "This sort passed its lab check, of the sign of a guest's effect on cohesion in metals. Most of those measurements are loose, and the size of the change is unchecked.", "with_the_guest_in_its_lowest_form_on_or_just_under_either_face": {"form": "in place of Cu, 0.3 Å beyond the outermost plane of a face", "r²SCAN": {"site_without_the_guest": {"neighbours": "6 Cu at a mean 2.46 Å"}, "guest_off_that_site_A": 0.31, "guest_to_neighbours_A": {"Cu": [2.62, 2.62, 2.64, 2.64, 2.67, 2.67]}, "largest_move_of_the_host_A": 0.06, "guest_Bader_charge_e": -0.05, "change_in_work_function_eV": -0.09, "segregation_energy_eV": -0.85}, "change_in_work_of_separation_eV_per_guest": {"r²SCAN": -0.18, "PBEsol": -0.13, "RPBE": -0.19}, "at_this_coverage": {"r²SCAN": {"J_m2": -0.04, "percent_of_the_clean_work": -1.4}}, "agreement": "The methods agree on the sign. In r²SCAN, PBEsol and RPBE it lowers the work of separation of the boundary. They span 0.06 eV, or 32% of the largest."}, "with_the_guest_left_where_that_cut_finds_it": {"form": "in place of Cu, in the outermost plane of a face", "r²SCAN": {"site_without_the_guest": {"neighbours": "7 Cu at a mean 2.48 Å"}, "guest_off_that_site_A": 0.33, "guest_to_neighbours_A": {"Cu": [2.63, 2.64, 2.65, 2.65, 2.65, 2.65, 2.76]}, "largest_move_of_the_host_A": 0.14, "guest_Bader_charge_e": -0.05, "change_in_work_function_eV": -0.05, "segregation_energy_eV": -0.79}, "change_in_work_of_separation_eV_per_guest": {"r²SCAN": -0.11, "PBEsol": -0.07, "RPBE": -0.12}, "at_this_coverage": {"r²SCAN": {"J_m2": -0.03, "percent_of_the_clean_work": -0.8}}, "agreement": "The methods agree on the sign. In r²SCAN, PBEsol and RPBE it lowers the work of this parting, which isn't the easiest. They span 0.05 eV, or 42% of the largest."}}, "structure": {"about": "The lowest form at the boundary, relaxed in r²SCAN, in Å, from the guest outwards. The boundary is normal to z.", "cell": [[5.363, 6.446, 0.0], [-5.363, 6.446, 0.0], [0.0, 0.0, 25.242]], "atoms": "Ag 0.00 0.00 0.00; Cu 0.00 -2.44 -1.15; Cu 0.00 -2.44 1.15; Cu -1.81 1.55 -1.30; Cu -1.81 1.55 1.30; Cu -1.79 -0.91 1.82; Cu 1.81 1.55 -1.30; Cu 1.79 -0.91 -1.82; Cu -1.79 -0.91 -1.82; Cu 1.81 1.55 1.30; Cu 1.80 -0.91 1.82; Cu 0.00 2.76 0.00; Cu 0.00 0.55 2.78; Cu 0.00 0.55 -2.78; Cu 3.55 0.02 0.00; Cu -3.55 0.02 0.00; Cu 0.00 3.03 2.46; Cu 0.00 3.04 -2.46; Cu 0.00 -1.89 -3.45; Cu 0.00 -1.89 3.45; Cu -1.79 -3.75 0.00; Cu 1.79 -3.75 0.00; Cu -3.59 0.53 2.74; Cu -3.59 0.53 -2.74; Cu 3.59 0.53 2.74; Cu 3.59 0.53 -2.74; Cu 1.79 -3.42 -2.47; Cu -1.79 -3.42 -2.47; Cu -1.79 -3.42 2.47; Cu 1.79 -3.42 2.47; Cu -1.80 4.06 1.14; Cu -1.80 4.06 -1.14; Cu 1.80 4.06 -1.14; Cu 1.80 4.06 1.14; Cu -1.79 -0.42 4.32; Cu -1.79 -0.42 -4.32; Cu 1.79 -0.42 4.32; Cu 1.79 -0.42 -4.32; Cu -1.79 2.03 3.84; Cu -1.79 2.03 -3.84; Cu 1.79 2.03 -3.84; Cu 1.79 2.03 3.84; Cu 0.00 -4.94 -1.27; Cu 0.00 -4.94 1.27; Cu -3.58 -1.90 -3.45; Cu 3.58 -1.90 -3.45; Cu -3.58 -1.90 3.45; Cu 3.58 -1.90 3.45; Cu 0.00 1.05 5.29; Cu 0.00 1.05 -5.29; Cu 0.00 5.54 1.74; Cu 0.00 5.54 -1.74; Cu 0.00 -4.42 -3.83; Cu 0.00 -4.42 3.83; Cu 1.79 -2.90 -4.90; Cu -1.79 -2.90 -4.90; Cu -1.79 -2.90 4.90; Cu 1.79 -2.90 4.90; Cu 0.00 -1.41 5.87; Cu 0.00 -1.41 -5.87; Cu 0.00 3.54 -4.90; Cu 0.00 3.54 4.90; Cu -3.58 1.05 5.27; Cu 3.58 1.05 5.27; Cu -3.58 1.05 -5.28; Cu 3.58 1.05 -5.28; Cu -1.79 0.06 6.78; Cu 1.79 0.06 6.78; Cu -1.79 0.06 -6.78; Cu 1.79 0.06 -6.78; Cu -3.58 -1.41 5.87; Cu 3.58 -1.41 -5.87; Cu -3.58 -1.41 -5.87; Cu 3.58 -1.41 5.87; Cu -1.79 2.55 6.32; Cu 1.79 2.55 6.32; Cu -1.79 2.55 -6.32; Cu 1.79 2.55 -6.32; Cu 0.00 6.02 4.30; Cu 0.00 6.02 -4.30; Cu 0.00 -3.89 6.32; Cu 0.00 -3.89 -6.32; Cu 0.00 1.56 7.75; Cu 0.00 1.56 -7.75; Cu -1.79 -2.39 7.37; Cu -1.79 -2.39 -7.37; Cu 1.79 -2.39 -7.37; Cu 1.79 -2.39 7.37; Cu 0.00 -0.92 8.35; Cu 0.00 -0.92 -8.35; Cu 0.00 4.05 7.37; Cu 0.00 4.05 -7.37; Cu -3.58 1.56 7.74; Cu 3.58 1.56 7.74; Cu -3.58 1.56 -7.75; Cu 3.58 1.56 -7.75; Cu -3.58 -0.93 8.35; Cu 3.58 -0.93 8.35; Cu -3.58 -0.93 -8.35; Cu 3.58 -0.93 -8.35; Cu 0.00 -6.38 6.77; Cu 0.00 -6.38 -6.77; Cu -1.79 0.55 9.19; Cu 1.79 0.55 9.19; Cu -1.79 0.54 -9.19; Cu 1.79 0.55 -9.19; Cu 0.00 -3.37 8.81; Cu 0.00 -3.37 -8.81; Cu -1.79 3.07 8.81; Cu 1.79 3.07 8.81; Cu -1.79 3.07 -8.81; Cu 1.79 3.07 -8.81; Cu -1.79 -1.88 9.91; Cu 1.79 -1.88 9.91; Cu 1.79 -1.88 -9.91; Cu -1.79 -1.88 -9.91; Cu 0.00 2.07 10.17; Cu 0.00 2.07 -10.18; Cu 0.00 -0.45 10.88; Cu 0.00 -0.45 -10.89; Cu 0.00 4.57 9.91; Cu 0.00 4.57 -9.91; Cu 0.00 -5.90 9.19; Cu 0.00 -5.90 -9.19; Cu -3.58 2.07 10.17; Cu 3.58 2.07 10.17; Cu -3.58 2.07 -10.17; Cu 3.58 2.07 -10.17; Cu -3.57 -0.45 10.88; Cu 3.58 -0.45 10.88; Cu -3.57 -0.45 -10.89; Cu 3.58 -0.45 -10.89; Cu -1.79 1.05 11.49; Cu 1.79 1.05 11.49; Cu -1.79 1.05 -11.49; Cu 1.79 1.05 -11.49; Cu 0.00 -2.87 11.35; Cu 0.00 -2.87 -11.35; Cu 1.79 3.57 11.35; Cu -1.79 3.57 11.35; Cu 1.79 3.57 -11.35; Cu -1.79 3.57 -11.35; Cu 0.00 -5.40 11.49; Cu 0.00 -5.40 -11.49; Cu -1.79 -1.38 12.62; Cu 1.79 -1.38 12.62; Cu 0.00 2.39 12.62; Cu -1.79 -4.05 12.62; Cu 1.79 -4.05 12.62; Cu 0.00 5.07 12.62"}, "run_times": ["relaxations with the learned potential PET-MAD, which propose the guest's sites, 3 runs (108 to 150 atoms): 90 to 217 s each on 16 vCPUs (AMD EPYC, Intel Xeon).", "r²SCAN relaxation, 4 runs (108 to 109 atoms): 87 to 290 s each on 8 vCPUs (AMD EPYC).", "r²SCAN single point, with a search for lower electronic states, in the DFT code, 10 runs (108 to 151 atoms): 354 to 1,496 s each on 16 vCPUs (AMD EPYC, Intel Xeon).", "r²SCAN single point, with a search for lower electronic states, in the DFT code (108 atoms): 40 s on one H200.", "PBEsol stresses of the perfect crystal, for its lattice, in the DFT code (1 atoms): 4 s on 16 vCPUs (AMD EPYC).", "PBEsol single point, with a search for lower electronic states, in the DFT code, 2 runs (108 atoms): 292 to 319 s each on 8 vCPUs (AMD EPYC).", "RPBE stresses of the perfect crystal, for its lattice, in the DFT code (1 atoms): 5 s on 16 vCPUs (AMD EPYC).", "RPBE single point, with a search for lower electronic states, in the DFT code, 2 runs (108 atoms): 348 to 466 s each on 8 vCPUs (AMD EPYC).", "r²SCAN relaxation, 11 runs (150 to 151 atoms): 102 to 413 s each on 16 vCPUs (AMD EPYC, Intel Xeon).", "PBEsol single point, with a search for lower electronic states, in the DFT code, 3 runs (150 atoms): 28 to 34 s each on one H100.", "PBEsol single point, with a search for lower electronic states, in the DFT code, 2 runs (150 atoms): 21 to 34 s each on one H200.", "RPBE single point, with a search for lower electronic states, in the DFT code, 3 runs (150 atoms): 30 to 40 s each on one H100.", "RPBE single point, with a search for lower electronic states, in the DFT code, 2 runs (150 atoms): 21 to 28 s each on one H200.", "r²SCAN relaxation (150 atoms): 16 s on one H200.", "r²SCAN relaxation, 4 runs (150 to 151 atoms): 11 to 13 s each on one H100.", "r²SCAN single point, with a search for lower electronic states, in the DFT code, 3 runs (150 to 151 atoms): 59 to 73 s each on one H100."]}